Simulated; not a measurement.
{"material": "C2/c Y₂MoO₆(010) on P6₃mc AlN(11-20)", "family": "junctions of semiconductors and insulators", "design": {"substrate": "AlN", "film": "Y2MoO6", "fit": 1}, "method": "One abrupt interface between two stoichiometric slabs in vacuum, at 0 K, with the film strained to the substrate. Indices are on the axes of each space group's standard setting. Each crystal was relaxed beforehand in r²SCAN+rVV10 in VASP. The learned potential PET-MAD ranked its faces and endings, and with D3 chose the arrangement, and but for magnetic metals and some other magnets set the film's thinning and inner displacements and each slab's far face, which DFT holds as they are. r²SCAN+rVV10 in our DFT code (PAW, 480 eV, dipole correction) relaxed up to 6 Å on each side of the interface, and the same atoms of each slab alone, for up to three pairs of endings. The values are those of the pair with the highest work of separation less the cost of its two cuts, which is the potential's less what the bare slabs gain in DFT. Band edges are those of the unstrained bulk crystals in HSE06, plus any spin–orbit shift from r²SCAN in VASP, lined up by the atoms' potentials in each slab's middle, and followed to the interface along any field there.", "check_against_measurements": {"summary": "The valence offsets were compared with published measurements on 103 pairs, whatever face was measured, and the conduction offsets on 40, many of them derived from measured gaps. They were 0.91 and 0.93 eV off (root mean square). Half of the valence offsets were within 0.38 eV, but 19 missed by over 1 eV, and the worst by 3.9 eV. Sorted afterwards, those with a face that is said to be made neutral by a partly filled plane, or with a warning of a field, did no better than predicting no change, and those with a gap of over 6 eV were about 1.2 eV off. The work and the dipole are unchecked. About a fifth of the library was added after this comparison: most of its magnets, ordered alloys and semimetals, every crystal of over 24 atoms, and those with Pr, Nd or a noble gas.", "properties": {"valence offset": {"bar": "missed, with a mean error in a change of 0.92 eV, against a bar of 0.35 and 1.76 for predicting no change", "least_change_taken_as_resolved": "0.95 eV"}, "conduction offset": {"bar": "missed, with a mean error in a change of 0.70 eV, against a bar of 0.35 and 1.42 for predicting no change", "least_change_taken_as_resolved": "0.95 eV"}}}, "warnings": ["Only those faces of Y₂MoO₆ that have small cells were tried, so it may have one of lower energy.", "Nothing tests how far the two crystals would react in time, or whether this interface could be grown. Other faces, endings or oxygen contents can give very different values."], "caution": "Some of these results are doubtful; see the notes after them.", "substrate": {"formula": "AlN", "space_group": "P6_3mc", "lattice_lengths_A": [3.102, 3.102, 4.972], "face": "(11-20)", "cells_in_the_ending": 1, "outer_planes_before_relaxing": "Al₂N₂, Al₂N₂ at 1.6 Å", "on_the_relaxed_bare_face": "each element's outermost atom lies at a depth of 0.0 Å for N and 0.2 Å for Al", "hse06_gap_eV": 5.64, "r2scan_rvv10_gap_without_spin_orbit_coupling_eV": 4.88, "spin_orbit_coupling_included": false, "bare_ionisation_energy_eV": 6.84, "bare_electron_affinity_eV": 1.2}, "film": {"formula": "Y2MoO6", "space_group": "C2/c", "lattice_lengths_A": [16.307, 10.98, 5.335], "face": "(010)", "cells_in_the_ending": 1, "outer_planes_before_relaxing": "O₄, O₂ at 0.4 Å, Y₃ at 1.0 Å, YMo₂ at 1.3 Å", "on_the_relaxed_bare_face": "each element's outermost atom lies at a depth of 0.0 Å for O, 0.9 Å for Y and 1.2 Å for Mo", "note": "The lattice lengths are the unstrained crystal's, and the bare levels the strained film's.", "hse06_gap_eV": 3.33, "r2scan_rvv10_gap_without_spin_orbit_coupling_eV": 2.3, "spin_orbit_coupling_included": true, "bare_ionisation_energy_eV": 7.84, "bare_electron_affinity_eV": 4.51}, "fit": "1 cell of Y₂MoO₆(010) on 3 of AlN(11-20), with [001] along [1-100], in 80.1 Å² and 288 atoms; the film is strained by +0.8% and −3.8% in the plane and +1.3% along its normal", "values": {"valence_offset_eV": -0.42, "conduction_offset_eV": -2.74, "work_of_separation_J_per_m2": 2.97, "shortest_distance_across_A": 1.75, "interface_dipole_eV": 0.58, "alignment": "staggered (type II), with the lower conduction edge in Y₂MoO₆ and the higher valence edge in AlN"}, "standard_errors": {"work_of_separation_J_per_m2": 0.03, "valence_offset_eV": 0.18, "conduction_offset_eV": 0.18, "interface_dipole_eV": 0.18, "shortest_distance_across_A": 0.01}, "definitions": {"valence_offset_eV": "The film's valence edge less the substrate's.", "conduction_offset_eV": "The film's conduction edge less the substrate's.", "work_of_separation_J_per_m2": "The energy to part the interface into two relaxed slabs, with the film still strained.", "shortest_distance_across_A": "The shortest distance between an atom of the substrate and one of the film.", "interface_dipole_eV": "How far joining raises the film's levels against the substrate's, from where a common vacuum level puts them.", "standard_errors": "Rough allowances for tied endings, a field in a slab, charge in r²SCAN's bands or a semimetal's gap on the k-mesh. They aren't statistical, and leave out the method's own error."}, "search": ["the learned potential PET-MAD, with D3's dispersion, relaxed 30 placings of 2 pairs of endings, and has a work of separation of 2.94 J/m² for this one", "AlN ends, before relaxing and in one cell of its face, in Al₂N₂, Al₂N₂ at 1.6 Å", "Y₂MoO₆ ends, before relaxing and in one cell of its face, in O₄, O₂ at 0.4 Å, Y₃ at 1.0 Å, YMo₂ at 1.3 Å"], "other_endings": ["in the same DFT with Y₂MoO₆ ending in O, O₃ at 0.5 Å, O₂ at 0.8 Å, Y₃ at 1.4 Å (the cut goes through a plane of O₄, and leaves it partly filled, with O), which ranks 0.00 J/m² behind: valence offset −0.78 eV, conduction offset −3.10 eV, dipole +0.22 eV and work of separation 3.03 J/m², with a bare ionisation energy of 7.85 eV for Y₂MoO₆ and O–Al nearest across (its joined cell's furthest atom, of O, moved 1.52 Å; less sure, for a rearranged joined cell)", "another pair of endings ties with the first, in this ranking or in the potential's alone, so its values could have come first"], "bonding": "shortest distance across 1.75 Å (O–Al, the film's atom first); contacts within 1.17 times their covalent radii and 0.7 Å of both atoms' shortest: O–Al 7.5 per nm² at 1.75–1.84 Å, Mo–N 2.5 per nm² at 2.12–2.24 Å, Y–N 5.0 per nm² at 2.31–2.41 Å", "structure": {"cell_A": [[0.0, 5.372, 0.0], [-14.915, 0.0, 0.0], [0.0, 0.0, 53.76]], "symbols": "Al Al N N Al Al N N Al Al N N Al Al N N Al Al N N Al Al N N Al Al N N Al Al N N Al Al N N Al Al N N Al Al N N Al Al N N Al Al N N Al Al N N Al Al N N Al Al N N Al Al N N Al Al N N Al Al N N Al Al N N Al Al N N Al Al N N Al Al N N Al Al N N Al Al N N Al Al N N Al Al N N Al Al N N Al Al N N Al Al N N Al Al N N Al Al N N Al Al N N Al Al N N Al Al N N Al Al N N O O O O O O Y Y Y Y Mo Mo O O O O O O O O O O O O Mo Mo Y Y Y Y O O O O O O O O O O O O Y Y Y Y Mo Mo O O O O O O O O O O O O Mo Mo Y Y Y Y O O O O O O O O O O O O Y Y Y Y Mo Mo O O O O O O O O O O O O Mo Mo Y Y Y Y O O O O O O O O O O O O Y Y Y Y Mo Mo O O O O O O O O O O O O Mo Mo Y Y Y Y O O O O O O", "substrate_atoms": 144, "positions_from_the_learned_potential_A": [[-5.07, 0.73, 7.15], [-7.56, 4.64, 7.15], [-6.84, 0.9, 6.98], [-9.32, 4.48, 6.98], [-4.97, 3.57, 8.46], [-7.46, 1.8, 8.46], [-6.87, 3.58, 8.5], [-9.35, 1.79, 8.5], [-4.98, 0.89, 10.08], [-7.47, 4.48, 10.08], [-6.88, 0.91, 10.06], [-9.37, 4.47, 10.06], [-4.98, 3.58, 11.61], [-7.47, 1.79, 11.61], [-6.88, 3.58, 11.61], [-9.36, 1.79, 11.61], [-4.98, 0.9, 13.16], [-7.47, 4.48, 13.16], [-6.88, 0.9, 13.16], [-9.36, 4.48, 13.16], [-4.98, 3.58, 14.71], [-7.47, 1.79, 14.71], [-6.88, 3.58, 14.71], [-9.36, 1.79, 14.71], [-4.98, 0.9, 16.26], [-7.47, 4.48, 16.26], [-6.88, 0.9, 16.26], [-9.36, 4.48, 16.26], [-4.98, 3.58, 17.81], [-7.47, 1.79, 17.81], [-6.88, 3.58, 17.81], [-9.36, 1.79, 17.81], [-4.98, 0.89, 19.36], [-7.46, 4.48, 19.36], [-6.87, 0.89, 19.35], [-9.36, 4.48, 19.35], [-4.98, 3.58, 20.9], [-7.47, 1.8, 20.89], [-6.87, 3.58, 20.91], [-9.36, 1.79, 20.91], [-4.99, 0.9, 22.47], [-7.46, 4.48, 22.49], [-6.88, 0.89, 22.42], [-9.34, 4.47, 22.42], [-5.02, 3.58, 23.93], [-7.48, 1.85, 23.89], [-6.87, 3.59, 24.02], [-9.35, 1.8, 24.05], [-0.1, 0.73, 7.15], [-2.59, 4.64, 7.15], [-1.86, 0.9, 6.98], [-4.35, 4.48, 6.98], [-14.91, 3.57, 8.46], [-2.48, 1.8, 8.46], [-1.89, 3.58, 8.5], [-4.38, 1.79, 8.5], [-0.01, 0.89, 10.08], [-2.49, 4.48, 10.08], [-1.91, 0.91, 10.06], [-4.39, 4.47, 10.06], [-0.01, 3.58, 11.61], [-2.49, 1.79, 11.61], [-1.9, 3.58, 11.61], [-4.39, 1.79, 11.61], [-0.01, 0.9, 13.16], [-2.49, 4.48, 13.16], [-1.91, 0.9, 13.16], [-4.39, 4.48, 13.16], [-0.01, 3.58, 14.71], [-2.49, 1.79, 14.71], [-1.91, 3.58, 14.71], [-4.39, 1.79, 14.71], [-0.01, 0.9, 16.26], [-2.49, 4.48, 16.26], [-1.91, 0.9, 16.26], [-4.39, 4.48, 16.26], [-0.01, 3.58, 17.81], [-2.49, 1.79, 17.81], [-1.91, 3.58, 17.81], [-4.39, 1.79, 17.81], [-0.01, 0.89, 19.37], [-2.49, 4.48, 19.36], [-1.91, 0.89, 19.35], [-4.39, 4.48, 19.35], [-0.01, 3.58, 20.9], [-2.48, 1.79, 20.91], [-1.91, 3.58, 20.9], [-4.39, 1.79, 20.92], [-14.91, 0.9, 22.5], [-2.48, 4.47, 22.49], [-1.9, 0.88, 22.44], [-4.39, 4.49, 22.44], [-0.02, 3.55, 23.95], [-2.52, 1.8, 23.94], [-1.9, 3.56, 23.98], [-4.44, 1.79, 24.06], [-10.05, 0.73, 7.15], [-12.53, 4.64, 7.15], [-11.81, 0.9, 6.98], [-14.29, 4.48, 6.98], [-9.94, 3.57, 8.46], [-12.43, 1.8, 8.46], [-11.84, 3.58, 8.5], [-14.32, 1.79, 8.5], [-9.95, 0.89, 10.08], [-12.44, 4.48, 10.08], [-11.85, 0.91, 10.06], [-14.34, 4.47, 10.06], [-9.95, 3.58, 11.61], [-12.44, 1.79, 11.61], [-11.85, 3.58, 11.61], [-14.33, 1.79, 11.61], [-9.95, 0.9, 13.16], [-12.44, 4.48, 13.16], [-11.85, 0.9, 13.16], [-14.34, 4.48, 13.16], [-9.95, 3.58, 14.71], [-12.44, 1.79, 14.71], [-11.85, 3.58, 14.71], [-14.34, 1.79, 14.71], [-9.95, 0.9, 16.26], [-12.44, 4.48, 16.26], [-11.85, 0.9, 16.26], [-14.34, 4.48, 16.26], [-9.95, 3.58, 17.81], [-12.44, 1.79, 17.81], [-11.85, 3.58, 17.81], [-14.34, 1.79, 17.81], [-9.95, 0.89, 19.37], [-12.44, 4.48, 19.36], [-11.85, 0.89, 19.35], [-14.34, 4.48, 19.35], [-9.96, 3.58, 20.89], [-12.44, 1.79, 20.9], [-11.85, 3.58, 20.9], [-14.33, 1.79, 20.91], [-9.94, 0.89, 22.49], [-12.44, 4.48, 22.49], [-11.82, 0.88, 22.43], [-14.33, 4.48, 22.43], [-9.99, 3.57, 23.91], [-12.43, 1.84, 23.89], [-11.82, 3.59, 23.99], [-14.28, 1.8, 24.01], [-1.36, 5.17, 46.77], [-13.65, 2.4, 46.78], [-6.11, 4.84, 46.74], [-8.88, 2.73, 46.74], [-4.1, 2.8, 46.55], [-10.9, 4.76, 46.55], [-0.04, 3.78, 45.86], [-2.53, 1.08, 45.74], [-12.47, 1.11, 45.74], [-7.5, 1.09, 45.47], [-5.14, 3.89, 45.62], [-9.86, 3.67, 45.62], [-3.91, 4.95, 44.81], [-11.08, 2.59, 44.81], [-6.08, 2.64, 44.72], [-8.91, 4.92, 44.72], [-1.18, 2.38, 44.59], [-13.82, 5.19, 44.59], [-6.35, 5.23, 44.1], [-8.64, 2.33, 44.1], [-1.55, 4.99, 43.92], [-13.45, 2.57, 43.92], [-3.53, 2.33, 43.79], [-11.47, 5.23, 43.79], [-2.39, 3.58, 43.15], [-12.62, 3.99, 43.14], [-0.05, 1.1, 43.03], [-4.97, 0.86, 42.76], [-10.03, 1.33, 42.76], [-7.5, 3.78, 42.77], [-3.55, 4.4, 42.07], [-11.45, 3.16, 42.07], [-1.22, 2.92, 41.97], [-13.78, 4.65, 41.97], [-6.12, 2.37, 41.74], [-8.88, 5.19, 41.74], [-8.88, 2.51, 41.3], [-6.13, 5.05, 41.3], [-13.77, 1.94, 41.14], [-1.24, 0.26, 41.13], [-11.45, 0.46, 40.96], [-3.55, 1.72, 40.96], [-7.5, 1.1, 40.31], [-10.04, 4.0, 40.24], [-4.96, 3.56, 40.24], [-0.05, 3.78, 40.02], [-12.66, 1.28, 39.91], [-2.35, 0.91, 39.9], [-11.46, 2.45, 39.19], [-3.54, 5.1, 39.2], [-13.43, 5.26, 39.07], [-1.58, 2.31, 39.07], [-8.61, 5.07, 38.89], [-6.4, 2.49, 38.88], [-13.86, 2.49, 38.57], [-1.15, 5.08, 38.57], [-9.03, 2.31, 38.39], [-5.98, 5.26, 38.39], [-11.0, 5.1, 38.26], [-4.0, 2.45, 38.26], [-9.81, 0.91, 37.56], [-5.2, 1.28, 37.55], [-7.5, 3.78, 37.44], [-12.42, 3.57, 37.22], [-2.58, 3.99, 37.22], [-0.04, 1.1, 37.14], [-11.01, 1.72, 36.5], [-3.99, 0.46, 36.5], [-8.69, 0.26, 36.32], [-6.31, 1.94, 36.32], [-13.58, 5.05, 36.16], [-1.42, 2.51, 36.16], [-1.42, 5.2, 35.74], [-13.58, 2.36, 35.74], [-6.31, 4.62, 35.58], [-8.69, 2.95, 35.57], [-4.0, 3.15, 35.4], [-11.01, 4.41, 35.4], [-0.04, 3.78, 34.75], [-2.58, 1.31, 34.68], [-12.42, 0.88, 34.68], [-7.5, 1.1, 34.46], [-5.2, 3.96, 34.35], [-9.81, 3.6, 34.34], [-4.0, 5.14, 33.63], [-11.0, 2.41, 33.64], [-5.97, 2.57, 33.51], [-9.03, 5.0, 33.51], [-1.15, 2.39, 33.33], [-13.85, 5.17, 33.32], [-6.4, 5.18, 33.01], [-8.61, 2.39, 33.01], [-1.57, 4.99, 32.83], [-13.43, 2.57, 32.83], [-3.54, 2.41, 32.7], [-11.46, 5.14, 32.7], [-2.35, 3.6, 31.99], [-12.66, 3.96, 31.99], [-0.05, 1.1, 31.88], [-4.96, 0.88, 31.66], [-10.04, 1.31, 31.66], [-7.5, 3.78, 31.58], [-3.55, 4.4, 30.94], [-11.45, 3.15, 30.94], [-1.23, 2.95, 30.76], [-13.77, 4.62, 30.76], [-6.13, 2.36, 30.62], [-8.86, 5.22, 30.58], [-8.91, 2.53, 30.12], [-6.13, 5.06, 30.18], [-13.75, 1.9, 29.96], [-1.24, 0.21, 30.02], [-11.46, 0.47, 29.89], [-3.63, 1.65, 29.69], [-7.47, 1.15, 29.17], [-10.03, 4.09, 29.13], [-5.08, 3.57, 29.07], [-0.01, 3.7, 28.95], [-12.59, 1.27, 28.76], [-2.37, 0.76, 28.78], [-11.5, 2.59, 28.16], [-3.49, 4.88, 28.04], [-13.48, 5.24, 27.96], [-1.59, 2.2, 27.98], [-8.69, 5.36, 27.59], [-6.74, 2.8, 27.9], [-13.83, 2.42, 27.4], [-1.15, 4.9, 27.51], [-9.29, 2.39, 26.71], [-5.88, 5.37, 27.35], [-11.11, 5.29, 27.33], [-4.27, 2.19, 26.89], [-9.97, 0.86, 26.15], [-5.05, 0.87, 26.0], [-7.49, 3.99, 26.34], [-12.46, 3.77, 26.29], [-2.46, 3.63, 26.27], [-0.02, 0.94, 26.17], [-11.7, 1.32, 25.47], [-4.37, 4.62, 25.33], [-9.44, 4.7, 25.23], [-6.76, 1.09, 25.36], [-14.35, 4.37, 25.4], [-2.07, 1.31, 25.55]], "relaxed_positions_A": [[-5.07, 0.73, 7.15], [-7.56, 4.64, 7.15], [-6.84, 0.9, 6.98], [-9.32, 4.48, 6.98], [-4.97, 3.57, 8.46], [-7.46, 1.8, 8.46], [-6.87, 3.58, 8.5], [-9.35, 1.79, 8.5], [-4.98, 0.89, 10.08], [-7.47, 4.48, 10.08], [-6.88, 0.91, 10.06], [-9.37, 4.47, 10.06], [-4.98, 3.58, 11.61], [-7.47, 1.79, 11.61], [-6.88, 3.58, 11.61], [-9.36, 1.79, 11.61], [-4.98, 0.9, 13.16], [-7.47, 4.48, 13.16], [-6.88, 0.9, 13.16], [-9.36, 4.48, 13.16], [-4.98, 3.58, 14.71], [-7.47, 1.79, 14.71], [-6.88, 3.58, 14.71], [-9.36, 1.79, 14.71], [-4.98, 0.9, 16.26], [-7.47, 4.48, 16.26], [-6.88, 0.9, 16.26], [-9.36, 4.48, 16.26], [-4.98, 3.58, 17.81], [-7.47, 1.79, 17.81], [-6.88, 3.58, 17.81], [-9.36, 1.79, 17.81], [-4.98, 0.89, 19.36], [-7.47, 4.47, 19.36], [-6.87, 0.89, 19.36], [-9.36, 4.48, 19.36], [-4.98, 3.57, 20.9], [-7.47, 1.79, 20.89], [-6.88, 3.58, 20.91], [-9.37, 1.79, 20.93], [-5.01, 0.87, 22.47], [-7.47, 4.47, 22.48], [-6.89, 0.88, 22.44], [-9.36, 4.47, 22.44], [-5.03, 3.58, 23.95], [-7.47, 1.83, 23.93], [-6.88, 3.57, 24.02], [-9.36, 1.79, 24.1], [-0.1, 0.73, 7.15], [-2.59, 4.64, 7.15], [-1.86, 0.9, 6.98], [-4.35, 4.48, 6.98], [-14.91, 3.57, 8.46], [-2.48, 1.8, 8.46], [-1.89, 3.58, 8.5], [-4.38, 1.79, 8.5], [-0.01, 0.89, 10.08], [-2.49, 4.48, 10.08], [-1.91, 0.91, 10.06], [-4.39, 4.47, 10.06], [-0.01, 3.58, 11.61], [-2.49, 1.79, 11.61], [-1.9, 3.58, 11.61], [-4.39, 1.79, 11.61], [-0.01, 0.9, 13.16], [-2.49, 4.48, 13.16], [-1.91, 0.9, 13.16], [-4.39, 4.48, 13.16], [-0.01, 3.58, 14.71], [-2.49, 1.79, 14.71], [-1.91, 3.58, 14.71], [-4.39, 1.79, 14.71], [-0.01, 0.9, 16.26], [-2.49, 4.48, 16.26], [-1.91, 0.9, 16.26], [-4.39, 4.48, 16.26], [-0.01, 3.58, 17.81], [-2.49, 1.79, 17.81], [-1.91, 3.58, 17.81], [-4.39, 1.79, 17.81], [-0.01, 0.89, 19.37], [-2.49, 4.46, 19.37], [-1.91, 0.88, 19.36], [-4.39, 4.47, 19.36], [-0.01, 3.57, 20.91], [-2.49, 1.76, 20.92], [-1.91, 3.55, 20.92], [-4.39, 1.78, 20.94], [-14.92, 0.89, 22.51], [-2.48, 4.41, 22.5], [-1.92, 0.83, 22.46], [-4.39, 4.47, 22.46], [-0.02, 3.55, 23.97], [-2.53, 1.7, 23.99], [-1.91, 3.45, 24.01], [-4.47, 1.77, 24.08], [-10.05, 0.73, 7.15], [-12.53, 4.64, 7.15], [-11.81, 0.9, 6.98], [-14.29, 4.48, 6.98], [-9.94, 3.57, 8.46], [-12.43, 1.8, 8.46], [-11.84, 3.58, 8.5], [-14.32, 1.79, 8.5], [-9.95, 0.89, 10.08], [-12.44, 4.48, 10.08], [-11.85, 0.91, 10.06], [-14.34, 4.47, 10.06], [-9.95, 3.58, 11.61], [-12.44, 1.79, 11.61], [-11.85, 3.58, 11.61], [-14.33, 1.79, 11.61], [-9.95, 0.9, 13.16], [-12.44, 4.48, 13.16], [-11.85, 0.9, 13.16], [-14.34, 4.48, 13.16], [-9.95, 3.58, 14.71], [-12.44, 1.79, 14.71], [-11.85, 3.58, 14.71], [-14.34, 1.79, 14.71], [-9.95, 0.9, 16.26], [-12.44, 4.48, 16.26], [-11.85, 0.9, 16.26], [-14.34, 4.48, 16.26], [-9.95, 3.58, 17.81], [-12.44, 1.79, 17.81], [-11.85, 3.58, 17.81], [-14.34, 1.79, 17.81], [-9.96, 0.89, 19.37], [-12.44, 4.47, 19.37], [-11.85, 0.89, 19.36], [-14.34, 4.47, 19.36], [-9.96, 3.58, 20.9], [-12.45, 1.79, 20.91], [-11.86, 3.58, 20.92], [-14.34, 1.78, 20.93], [-9.95, 0.88, 22.5], [-12.44, 4.48, 22.5], [-11.83, 0.89, 22.45], [-14.34, 4.48, 22.46], [-9.98, 3.58, 23.95], [-12.43, 1.84, 23.93], [-11.82, 3.59, 24.02], [-14.29, 1.8, 24.03], [-1.26, 5.34, 46.74], [-13.56, 2.57, 46.74], [-6.02, 5.01, 46.7], [-8.79, 2.9, 46.7], [-4.01, 2.97, 46.52], [-10.81, 4.93, 46.51], [0.05, 3.95, 45.82], [-2.44, 1.25, 45.7], [-12.38, 1.28, 45.71], [-7.41, 1.26, 45.43], [-5.05, 4.06, 45.59], [-9.77, 3.84, 45.58], [-3.82, 5.12, 44.77], [-10.99, 2.76, 44.78], [-5.99, 2.81, 44.68], [-8.82, 5.09, 44.68], [-1.09, 2.55, 44.56], [-13.73, 5.36, 44.55], [-6.26, 5.4, 44.07], [-8.55, 2.5, 44.07], [-1.46, 5.16, 43.88], [-13.35, 2.74, 43.89], [-3.44, 2.5, 43.75], [-11.38, 5.4, 43.75], [-2.3, 3.75, 43.11], [-12.52, 4.16, 43.11], [0.05, 1.27, 43.0], [-4.88, 1.03, 42.72], [-9.94, 1.5, 42.73], [-7.41, 3.95, 42.73], [-3.46, 4.57, 42.04], [-11.36, 3.33, 42.04], [-1.13, 3.09, 41.94], [-13.69, 4.82, 41.93], [-6.03, 2.54, 41.7], [-8.79, 5.36, 41.7], [-8.78, 2.68, 41.26], [-6.03, 5.22, 41.26], [-13.67, 2.11, 41.1], [-1.15, 0.43, 41.1], [-11.36, 0.63, 40.92], [-3.46, 1.89, 40.93], [-7.41, 1.27, 40.28], [-9.95, 4.17, 40.2], [-4.87, 3.73, 40.2], [0.05, 3.95, 39.98], [-12.57, 1.45, 39.87], [-2.26, 1.08, 39.86], [-11.37, 2.62, 39.16], [-3.45, 5.27, 39.16], [-13.34, 5.43, 39.03], [-1.48, 2.48, 39.03], [-8.52, 5.25, 38.85], [-6.3, 2.66, 38.85], [-13.76, 2.66, 38.54], [-1.06, 5.25, 38.54], [-8.94, 2.48, 38.36], [-5.88, 5.43, 38.35], [-10.91, 5.27, 38.23], [-3.91, 2.62, 38.23], [-9.71, 1.08, 37.52], [-5.11, 1.45, 37.51], [-7.41, 3.95, 37.4], [-12.33, 3.74, 37.18], [-2.49, 4.16, 37.19], [0.05, 1.27, 37.11], [-10.92, 1.89, 36.46], [-3.9, 0.63, 36.46], [-8.6, 0.43, 36.29], [-6.22, 2.11, 36.28], [-13.49, 5.22, 36.13], [-1.33, 2.68, 36.13], [-1.33, 5.37, 35.7], [-13.49, 2.53, 35.7], [-6.22, 4.79, 35.54], [-8.6, 3.12, 35.54], [-3.9, 3.32, 35.36], [-10.92, 4.58, 35.36], [0.05, 3.95, 34.72], [-2.49, 1.48, 34.64], [-12.33, 1.05, 34.64], [-7.41, 1.27, 34.42], [-5.11, 4.13, 34.31], [-9.71, 3.77, 34.3], [-3.91, 5.31, 33.6], [-10.91, 2.58, 33.6], [-5.88, 2.74, 33.47], [-8.94, 5.17, 33.47], [-1.06, 2.56, 33.29], [-13.76, 5.34, 33.29], [-6.31, 5.35, 32.98], [-8.51, 2.56, 32.98], [-1.48, 5.16, 32.8], [-13.34, 2.74, 32.79], [-3.45, 2.58, 32.67], [-11.37, 5.31, 32.67], [-2.26, 3.77, 31.96], [-12.57, 4.13, 31.95], [0.05, 1.27, 31.84], [-4.87, 1.05, 31.62], [-9.95, 1.48, 31.63], [-7.41, 3.95, 31.55], [-3.46, 4.58, 30.9], [-11.36, 3.32, 30.9], [-1.14, 3.12, 30.73], [-13.68, 4.79, 30.72], [-6.05, 2.52, 30.59], [-8.76, 5.39, 30.54], [-8.82, 2.7, 30.09], [-6.04, 5.22, 30.17], [-13.64, 2.04, 29.93], [-1.19, 0.45, 30.04], [-11.37, 0.64, 29.89], [-3.54, 1.87, 29.65], [-7.37, 1.31, 29.12], [-9.95, 4.27, 29.1], [-5.0, 3.73, 29.04], [0.1, 3.83, 28.92], [-12.48, 1.41, 28.7], [-2.28, 0.97, 28.74], [-11.43, 2.76, 28.13], [-3.44, 5.11, 28.01], [-13.44, 5.4, 27.91], [-1.51, 2.36, 27.82], [-8.64, 5.52, 27.53], [-6.67, 3.01, 27.89], [-13.74, 2.56, 27.39], [-1.07, 5.1, 27.62], [-9.25, 2.5, 26.66], [-5.85, 5.62, 27.4], [-11.05, 5.46, 27.4], [-4.14, 2.33, 26.79], [-9.9, 0.96, 26.11], [-4.94, 0.96, 25.99], [-7.4, 4.17, 26.29], [-12.41, 3.99, 26.27], [-2.37, 4.05, 26.19], [0.01, 1.07, 26.18], [-11.72, 1.22, 25.47], [-4.46, 4.6, 25.36], [-9.42, 4.71, 25.25], [-6.73, 1.05, 25.35], [-14.46, 4.39, 25.46], [-2.13, 0.83, 25.47]], "largest_force_eV_per_A": 0.049}, "notes_on_the_results": {"warnings": ["The joined cell has rearranged, moving an atom of O in Y₂MoO₆ by 2.1 Å, and another search could end elsewhere."]}, "run_times": ["structure search with the learned potential PET-MAD and D3 (288 atoms): 1,878 s on 16 vCPUs (AMD EPYC).", "r²SCAN+rVV10 potentials and edges of a bulk crystal in our DFT code, 2 runs (4 to 36 atoms): 4 to 29 s each on 16 vCPUs (AMD EPYC, Intel Xeon).", "HSE06 band edges of a bulk crystal in our DFT code (4 atoms): 8 s on 16 vCPUs (Intel Xeon).", "HSE06 band edges of a bulk crystal in our DFT code (36 atoms): 14 s on 60 vCPUs (AMD EPYC).", "r²SCAN+rVV10 relaxation of a slab in our DFT code, 5 runs (144 to 288 atoms): 190 to 2,318 s each on 16 vCPUs (AMD EPYC, Intel Xeon).", "r²SCAN+rVV10 single point of a slab in our DFT code, 5 runs (144 to 288 atoms): 57 to 330 s each on 16 vCPUs (AMD EPYC, Intel Xeon)."]}